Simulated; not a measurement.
{"series": "Ordered monolayers: R = pentafluorophenyl; bare AlN(10-10); 2.59 molecules per nm²", "what_changes": "the head", "about": "These values are gathered from the members' own records, and the series may have further members that aren't given here. A pair of members is compared in the methods that have both. The methods disagree on it if two put it in opposite orders, each by more than any stated margin, and it's otherwise too close to tell if one is within that margin. Signs are counted likewise. A percentage is null where the mean size is within the margin. Agreement between methods doesn't show that they're right.", "quantities": [{"quantity": "the energy of the equation, per molecule, in eV", "methods_and_checks": ["Plane-wave PAW DFT in VASP 6.6.1, at 0 K with no vibrations. rev-vdW-DF2 relaxed the structures, and r²SCAN+rVV10, optB88-vdW and BEEF-vdW are single points on those. These calculations missed our marks against measured monolayers, as their changes of work function are off by 69 to 87%, mostly too negative, and their energies are unchecked. A second, harder search of 55 random layers found a packing over 0.1 eV lower for 3 of them, by up to 0.3 eV (16%). It moved their changes of work function, which depend strongly on the packing, by about 0.14 eV (12%) on average, and by up to 1.6 eV."], "members": [{"member": "R–COOH → RCOO* + H*", "rev-vdW-DF2": -4.85, "r²SCAN+rVV10": -5.22, "optB88-vdW": -5.11, "BEEF-vdW": -4.65}, {"member": "R–PO(OH)₂ → RPO₃H* + H*", "note": "Protons moved as it relaxed. In each cell the molecules have given 4 to the face, where by the equation they give 2. The values are of the relaxed structure.", "rev-vdW-DF2": -6.74, "r²SCAN+rVV10": -7.22, "optB88-vdW": -7.1, "BEEF-vdW": -6.5}, {"member": "R–SH → RS* + H*", "rev-vdW-DF2": -3.52, "r²SCAN+rVV10": -3.85, "optB88-vdW": -3.77, "BEEF-vdW": -3.25}], "agreement": {"margin": 0.1, "all methods": {"on_each_member's_sign": {"agree": 3, "disagree": 0}, "on_each_pair's_order": {"agree": 3, "disagree": 0}}, "r²SCAN+rVV10 against rev-vdW-DF2": {"on_each_member's_sign": {"agree": 3, "disagree": 0}, "on_each_pair's_order": {"agree": 3, "disagree": 0}, "mean_difference": -0.393, "mean_absolute_difference_as_percent_of_the_mean_size": 7.8, "mean_absolute_difference_in_changes_between_members_as_percent_of_their_mean_size": 4.7}, "optB88-vdW against rev-vdW-DF2": {"on_each_member's_sign": {"agree": 3, "disagree": 0}, "on_each_pair's_order": {"agree": 3, "disagree": 0}, "mean_difference": -0.29, "mean_absolute_difference_as_percent_of_the_mean_size": 5.8, "mean_absolute_difference_in_changes_between_members_as_percent_of_their_mean_size": 3.4}, "BEEF-vdW against rev-vdW-DF2": {"on_each_member's_sign": {"agree": 3, "disagree": 0}, "on_each_pair's_order": {"agree": 3, "disagree": 0}, "mean_difference": 0.237, "mean_absolute_difference_as_percent_of_the_mean_size": 4.7, "mean_absolute_difference_in_changes_between_members_as_percent_of_their_mean_size": 2.2}}}, {"quantity": "the change of work function, in eV", "methods_and_checks": ["Plane-wave PAW DFT in VASP 6.6.1, at 0 K with no vibrations. rev-vdW-DF2 relaxed the structures, and r²SCAN+rVV10, optB88-vdW and BEEF-vdW are single points on those. These calculations missed our marks against measured monolayers, as their changes of work function are off by 69 to 87%, mostly too negative, and their energies are unchecked. A second, harder search of 55 random layers found a packing over 0.1 eV lower for 3 of them, by up to 0.3 eV (16%). It moved their changes of work function, which depend strongly on the packing, by about 0.14 eV (12%) on average, and by up to 1.6 eV."], "members": [{"member": "R–COOH → RCOO* + H*", "rev-vdW-DF2": -0.75, "r²SCAN+rVV10": -0.8, "optB88-vdW": -0.75, "BEEF-vdW": -0.65}, {"member": "R–PO(OH)₂ → RPO₃H* + H*", "note": "Protons moved as it relaxed. In each cell the molecules have given 4 to the face, where by the equation they give 2. The values are of the relaxed structure.", "rev-vdW-DF2": 2.15, "r²SCAN+rVV10": 2.25, "optB88-vdW": 2.18, "BEEF-vdW": 2.35}, {"member": "R–SH → RS* + H*", "rev-vdW-DF2": 0.45, "r²SCAN+rVV10": 0.48, "optB88-vdW": 0.47, "BEEF-vdW": 0.55}], "agreement": {"margin": 0.3, "all methods": {"on_each_member's_sign": {"agree": 3, "disagree": 0}, "on_each_pair's_order": {"agree": 3, "disagree": 0}}, "r²SCAN+rVV10 against rev-vdW-DF2": {"on_each_member's_sign": {"agree": 3, "disagree": 0}, "on_each_pair's_order": {"agree": 3, "disagree": 0}, "mean_difference": 0.0267, "mean_absolute_difference_as_percent_of_the_mean_size": 5.4, "mean_absolute_difference_in_changes_between_members_as_percent_of_their_mean_size": 5.2}, "optB88-vdW against rev-vdW-DF2": {"on_each_member's_sign": {"agree": 3, "disagree": 0}, "on_each_pair's_order": {"agree": 3, "disagree": 0}, "mean_difference": 0.0167, "mean_absolute_difference_as_percent_of_the_mean_size": 1.5, "mean_absolute_difference_in_changes_between_members_as_percent_of_their_mean_size": 1.0}, "BEEF-vdW against rev-vdW-DF2": {"on_each_member's_sign": {"agree": 3, "disagree": 0}, "on_each_pair's_order": {"agree": 3, "disagree": 0}, "mean_difference": 0.133, "mean_absolute_difference_as_percent_of_the_mean_size": 11.9, "mean_absolute_difference_in_changes_between_members_as_percent_of_their_mean_size": 3.4}}}]}